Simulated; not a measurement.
{"material": "F-43m BN(110) on I4/mmm La₂O₂Te(103)", "family": "junctions of semiconductors and insulators", "design": {"substrate": "La2O2Te", "film": "BN F-43m", "fit": 1}, "method": "One abrupt interface between two stoichiometric slabs in vacuum, at 0 K, with the film strained to the substrate. Indices are on the axes of each space group's standard setting. Each crystal was relaxed beforehand in r²SCAN+rVV10 in VASP. The learned potential PET-MAD ranked its faces and endings, and with D3 chose the arrangement, and but for magnetic metals and some other magnets set the film's thinning and inner displacements and each slab's far face, which DFT holds as they are. r²SCAN+rVV10 in our DFT code (PAW, 480 eV, dipole correction) relaxed up to 6 Å on each side of the interface, and the same atoms of each slab alone, for up to three pairs of endings. The values are those of the pair with the highest work of separation less the cost of its two cuts, which is the potential's less what the bare slabs gain in DFT. Band edges are those of the unstrained bulk crystals in HSE06, plus any spin–orbit shift from r²SCAN in VASP, lined up by the atoms' potentials in each slab's middle, and followed to the interface along any field there.", "check_against_measurements": {"summary": "The valence offsets were compared with published measurements on 103 pairs, whatever face was measured, and the conduction offsets on 40, many of them derived from measured gaps. They were 0.91 and 0.93 eV off (root mean square). Half of the valence offsets were within 0.38 eV, but 19 missed by over 1 eV, and the worst by 3.9 eV. Sorted afterwards, those with a face that is said to be made neutral by a partly filled plane, or with a warning of a field, did no better than predicting no change, and those with a gap of over 6 eV were about 1.2 eV off. The work and the dipole are unchecked. About a fifth of the library was added after this comparison: most of its magnets, ordered alloys and semimetals, every crystal of over 24 atoms, and those with Pr, Nd or a noble gas.", "properties": {"valence offset": {"bar": "missed, with a mean error in a change of 0.92 eV, against a bar of 0.35 and 1.76 for predicting no change", "least_change_taken_as_resolved": "0.95 eV"}, "conduction offset": {"bar": "missed, with a mean error in a change of 0.70 eV, against a bar of 0.35 and 1.42 for predicting no change", "least_change_taken_as_resolved": "0.95 eV"}}}, "known_limit": "Our DFT code often warns that a k-mesh, which is shifted off Γ, lacks the crystal's symmetry. For 107 bulk crystals with that warning, the HSE06 gaps were within 0.1 eV of VASP's. Its effect on the slabs is untested.", "warnings": ["Nothing tests how far the two crystals would react in time, or whether this interface could be grown. Other faces, endings or oxygen contents can give very different values."], "substrate": {"formula": "La2O2Te", "space_group": "I4/mmm", "lattice_lengths_A": [4.113, 4.113, 13.07], "face": "(103)", "cells_in_the_ending": 1, "outer_planes_before_relaxing": "O, La₂Te at 0.7 Å, O at 1.5 Å, O at 3.0 Å", "on_the_relaxed_bare_face": "each element's outermost atom lies at a depth of 0.0 Å for O, 0.7 Å for Te and 0.7 Å for La", "hse06_gap_eV": 2.62, "r2scan_rvv10_gap_without_spin_orbit_coupling_eV": 2.46, "spin_orbit_coupling_included": true, "bare_ionisation_energy_eV": 4.29, "bare_electron_affinity_eV": 1.68}, "film": {"formula": "BN", "space_group": "F-43m", "lattice_lengths_A": [3.611, 3.611, 3.611], "face": "(110)", "cells_in_the_ending": 1, "outer_planes_before_relaxing": "BN, BN at 1.3 Å, BN at 2.6 Å", "on_the_relaxed_bare_face": "each element's outermost atom lies at a depth of 0.0 Å for N and 0.2 Å for B", "note": "The lattice lengths are the unstrained crystal's, and the bare levels the strained film's.", "hse06_gap_eV": 5.79, "r2scan_rvv10_gap_without_spin_orbit_coupling_eV": 4.96, "spin_orbit_coupling_included": false, "bare_ionisation_energy_eV": 7.99, "bare_electron_affinity_eV": 2.2}, "fit": "8 cells of BN(110) on 2 of La₂O₂Te(103), with [3-3-2] along [010], in 73.9 Å² and 246 atoms; the film is strained by +4.6% and −4.2% in the plane and +0.3% along its normal", "values": {"valence_offset_eV": -2.76, "conduction_offset_eV": 0.41, "work_of_separation_J_per_m2": 0.78, "shortest_distance_across_A": 1.42, "interface_dipole_eV": 0.94, "alignment": "straddling (type I), with the lower conduction edge in La₂O₂Te and the higher valence edge in La₂O₂Te"}, "standard_errors": {}, "definitions": {"valence_offset_eV": "The film's valence edge less the substrate's.", "conduction_offset_eV": "The film's conduction edge less the substrate's.", "work_of_separation_J_per_m2": "The energy to part the interface into two relaxed slabs, with the film still strained.", "shortest_distance_across_A": "The shortest distance between an atom of the substrate and one of the film.", "interface_dipole_eV": "How far joining raises the film's levels against the substrate's, from where a common vacuum level puts them."}, "search": ["the learned potential PET-MAD, with D3's dispersion, relaxed 32 placings, and has a work of separation of 0.93 J/m² for this one", "La₂O₂Te ends, before relaxing and in one cell of its face, in O, La₂Te at 0.7 Å, O at 1.5 Å, O at 3.0 Å", "BN ends, before relaxing and in one cell of its face, in BN, BN at 1.3 Å, BN at 2.6 Å"], "other_endings": [], "bonding": "shortest distance across 1.42 Å (B–O, the film's atom first); contacts within 1.17 times their covalent radii and 0.7 Å of both atoms' shortest: B–O 1.4 per nm² at 1.42 Å, N–La 4.1 per nm² at 2.84–3.07 Å, B–La 4.1 per nm² at 3.14–3.29 Å", "structure": {"cell_A": [[-8.226, 0.0, 0.0], [-2.056, -8.987, 0.0], [0.0, 0.0, 48.0]], "symbols": "O La Te La O O La Te La O O La Te La O O La Te La O O La Te La O O La Te La O O La Te La O O La Te La O O La Te La O O La Te La O O La Te La O O La Te La O O La Te La O O La Te La O B N B N B N B N B N B N B N B N B N B N B N B N B N B N B N B N B N B N B N B N B N B N B N B N B N B N B N B N B N B N B N B N B N B N B N B N B N B N B N B N B N B N B N B N B N B N B N B N B N B N B N B N B N B N B N B N B N B N B N B N B N B N B N B N B N B N B N B N B N B N B N B N B N B N B N B N B N B N B N B N B N B N B N B N B N B N B N B N", "substrate_atoms": 70, "positions_from_the_learned_potential_A": [[-4.11, -4.94, 6.93], [-4.12, -7.22, 7.6], [-4.12, -1.06, 7.6], [-6.18, -4.08, 7.63], [-6.17, -6.32, 8.34], [-4.11, -7.66, 9.86], [-6.17, -0.99, 10.46], [-4.11, -3.89, 10.54], [-6.17, -6.81, 10.7], [-4.11, -0.09, 11.32], [-6.17, -1.48, 12.8], [-6.17, -3.76, 13.48], [-4.11, -6.68, 13.55], [-4.11, -0.61, 13.62], [-4.11, -2.89, 14.3], [-6.17, -4.3, 15.79], [-6.17, -6.59, 16.47], [-6.17, -0.52, 16.54], [-4.11, -3.44, 16.61], [-4.11, -5.72, 17.29], [-6.17, -7.13, 18.78], [-4.11, -0.42, 19.46], [-6.17, -3.34, 19.53], [-4.11, -6.26, 19.6], [-4.11, -8.54, 20.28], [-4.1, -0.97, 21.74], [-4.13, -3.21, 22.5], [-6.16, -6.07, 22.6], [-6.18, -0.04, 22.59], [-6.15, -2.32, 23.26], [-4.14, -3.72, 24.91], [-4.1, -5.93, 25.63], [-6.21, -8.82, 25.29], [-6.21, -2.61, 25.64], [-6.29, -4.69, 26.71], [-8.22, -4.94, 6.93], [-8.23, -7.22, 7.6], [-8.23, -1.06, 7.6], [-2.06, -4.08, 7.63], [-2.06, -6.32, 8.34], [-8.23, -7.66, 9.86], [-2.06, -0.99, 10.46], [-8.23, -3.89, 10.54], [-2.06, -6.81, 10.7], [-8.23, -0.09, 11.32], [-2.06, -1.48, 12.8], [-2.06, -3.76, 13.48], [-8.23, -6.68, 13.55], [-8.23, -0.61, 13.62], [-8.23, -2.89, 14.3], [-2.06, -4.3, 15.79], [-2.06, -6.59, 16.47], [-2.06, -0.52, 16.54], [-8.23, -3.44, 16.61], [-8.23, -5.72, 17.29], [-2.06, -7.13, 18.78], [-8.23, -0.42, 19.46], [-2.06, -3.34, 19.53], [-8.23, -6.26, 19.6], [-8.23, -8.54, 20.28], [-8.23, -0.98, 21.72], [-8.2, -3.21, 22.47], [-2.06, -6.13, 22.48], [-2.05, -0.06, 22.6], [-2.06, -2.39, 23.29], [-8.17, -3.76, 24.8], [-8.18, -6.03, 25.59], [-0.03, -0.03, 25.32], [-1.99, -2.92, 25.57], [-2.01, -5.31, 25.91], [-7.26, -1.76, 40.85], [-8.15, -2.91, 41.07], [-7.85, -3.82, 39.84], [-6.37, -4.09, 39.82], [-6.05, -4.95, 38.49], [-8.16, -2.98, 38.51], [-7.85, -3.82, 37.24], [-6.37, -4.11, 37.24], [-7.34, -1.57, 35.96], [-8.17, -2.98, 35.96], [-7.85, -3.82, 34.68], [-6.37, -4.11, 34.68], [-6.05, -4.94, 33.4], [-8.17, -2.98, 33.4], [-7.85, -3.82, 32.12], [-6.37, -4.11, 32.12], [-6.06, -4.93, 30.81], [-8.16, -2.98, 30.83], [-7.82, -3.82, 29.52], [-6.37, -4.09, 29.48], [-6.02, -5.08, 28.07], [-8.17, -2.85, 28.24], [-8.29, -6.25, 40.85], [-9.18, -7.41, 41.07], [-8.88, -8.32, 39.84], [-7.4, -8.58, 39.82], [-5.02, -0.45, 38.49], [-9.19, -7.48, 38.51], [-8.88, -8.31, 37.24], [-7.4, -8.6, 37.24], [-8.37, -6.07, 35.96], [-9.19, -7.48, 35.96], [-8.88, -8.31, 34.68], [-7.4, -8.6, 34.68], [-5.03, -0.45, 33.4], [-9.19, -7.48, 33.4], [-8.88, -8.31, 32.12], [-7.4, -8.6, 32.12], [-5.03, -0.45, 30.87], [-9.19, -7.47, 30.84], [-8.88, -8.31, 29.54], [-7.4, -8.59, 29.53], [-4.95, -0.62, 28.5], [-9.21, -7.4, 28.29], [-1.35, -2.88, 40.85], [-2.24, -4.04, 41.07], [-1.94, -4.95, 39.84], [-8.68, -5.21, 39.82], [-8.37, -6.07, 38.49], [-2.25, -4.11, 38.51], [-1.94, -4.94, 37.24], [-8.68, -5.23, 37.24], [-1.43, -2.7, 35.96], [-2.25, -4.11, 35.96], [-1.94, -4.94, 34.68], [-8.68, -5.23, 34.68], [-8.37, -6.07, 33.4], [-2.25, -4.11, 33.4], [-1.94, -4.94, 32.12], [-8.68, -5.23, 32.12], [-8.36, -6.06, 30.88], [-2.25, -4.1, 30.85], [-1.93, -4.93, 29.55], [-8.68, -5.2, 29.54], [-8.3, -6.26, 28.56], [-2.24, -3.97, 28.31], [-2.38, -7.37, 40.85], [-3.27, -8.53, 41.07], [-0.91, -0.45, 39.84], [-7.65, -0.72, 39.82], [-7.34, -1.58, 38.49], [-3.28, -8.6, 38.51], [-0.91, -0.45, 37.24], [-7.65, -0.74, 37.24], [-2.45, -7.19, 35.96], [-3.28, -8.6, 35.96], [-0.91, -0.45, 34.68], [-7.65, -0.74, 34.68], [-7.34, -1.57, 33.4], [-3.28, -8.6, 33.4], [-0.91, -0.45, 32.12], [-7.65, -0.74, 32.12], [-7.34, -1.58, 30.87], [-3.28, -8.6, 30.85], [-0.92, -0.43, 29.55], [-7.66, -0.7, 29.55], [-7.28, -1.7, 28.52], [-3.29, -8.5, 28.31], [-3.66, -4.0, 40.85], [-4.56, -5.16, 41.07], [-4.25, -6.07, 39.84], [-2.77, -6.33, 39.82], [-2.45, -7.19, 38.49], [-4.57, -5.23, 38.51], [-4.25, -6.07, 37.24], [-2.77, -6.35, 37.24], [-3.74, -3.82, 35.96], [-4.57, -5.23, 35.96], [-4.25, -6.07, 34.68], [-2.77, -6.35, 34.68], [-2.45, -7.19, 33.4], [-4.57, -5.23, 33.4], [-4.25, -6.07, 32.12], [-2.77, -6.35, 32.12], [-2.45, -7.19, 30.87], [-4.57, -5.23, 30.83], [-4.25, -6.05, 29.53], [-2.77, -6.32, 29.55], [-2.4, -7.36, 28.54], [-4.49, -5.2, 28.26], [-4.69, -8.5, 40.85], [-3.53, -0.67, 41.07], [-3.22, -1.58, 39.84], [-1.74, -1.84, 39.82], [-1.43, -2.7, 38.49], [-3.54, -0.74, 38.51], [-3.23, -1.57, 37.24], [-1.74, -1.86, 37.24], [-4.77, -8.31, 35.96], [-3.54, -0.74, 35.96], [-3.23, -1.57, 34.68], [-1.74, -1.86, 34.68], [-1.43, -2.7, 33.4], [-3.54, -0.74, 33.4], [-3.23, -1.57, 32.12], [-1.74, -1.86, 32.12], [-1.42, -2.7, 30.88], [-3.54, -0.74, 30.85], [-3.23, -1.58, 29.57], [-1.75, -1.82, 29.58], [-1.35, -2.82, 28.57], [-3.52, -0.69, 28.32], [-5.98, -5.13, 40.85], [-6.87, -6.28, 41.07], [-6.56, -7.19, 39.84], [-5.08, -7.46, 39.82], [-4.77, -8.32, 38.49], [-6.88, -6.35, 38.51], [-6.57, -7.19, 37.24], [-5.08, -7.48, 37.24], [-6.05, -4.94, 35.96], [-6.88, -6.35, 35.96], [-6.57, -7.19, 34.68], [-5.08, -7.48, 34.68], [-4.77, -8.31, 33.4], [-6.88, -6.35, 33.4], [-6.57, -7.19, 32.12], [-5.08, -7.48, 32.12], [-4.77, -8.31, 30.87], [-6.88, -6.35, 30.83], [-6.57, -7.19, 29.52], [-5.09, -7.45, 29.54], [-4.7, -8.49, 28.54], [-6.9, -6.36, 28.27], [-4.95, -0.63, 40.85], [-5.84, -1.79, 41.07], [-5.53, -2.7, 39.84], [-4.05, -2.96, 39.82], [-3.74, -3.82, 38.49], [-5.85, -1.86, 38.51], [-5.54, -2.7, 37.24], [-4.05, -2.98, 37.24], [-5.03, -0.45, 35.96], [-5.85, -1.86, 35.96], [-5.54, -2.7, 34.68], [-4.05, -2.98, 34.68], [-3.74, -3.82, 33.4], [-5.85, -1.86, 33.4], [-5.54, -2.7, 32.12], [-4.05, -2.98, 32.12], [-3.74, -3.83, 30.87], [-5.86, -1.86, 30.83], [-5.56, -2.72, 29.53], [-4.08, -2.97, 29.53], [-3.66, -4.01, 28.54], [-5.86, -1.76, 28.23]], "relaxed_positions_A": [[-4.11, -4.94, 6.93], [-4.12, -7.22, 7.6], [-4.12, -1.06, 7.6], [-6.18, -4.08, 7.63], [-6.17, -6.32, 8.34], [-4.11, -7.66, 9.86], [-6.17, -0.99, 10.46], [-4.11, -3.89, 10.54], [-6.17, -6.81, 10.7], [-4.11, -0.09, 11.32], [-6.17, -1.48, 12.8], [-6.17, -3.76, 13.48], [-4.11, -6.68, 13.55], [-4.11, -0.61, 13.62], [-4.11, -2.89, 14.3], [-6.17, -4.3, 15.79], [-6.17, -6.59, 16.47], [-6.17, -0.52, 16.54], [-4.11, -3.44, 16.61], [-4.11, -5.72, 17.29], [-6.17, -7.13, 18.78], [-4.11, -0.42, 19.46], [-6.17, -3.34, 19.53], [-4.11, -6.26, 19.6], [-4.11, -8.54, 20.28], [-4.1, -1.0, 21.76], [-4.12, -3.25, 22.47], [-6.14, -6.11, 22.6], [-6.17, -0.09, 22.59], [-6.14, -2.38, 23.27], [-4.14, -3.77, 24.96], [-4.06, -6.0, 25.58], [-6.19, -8.89, 25.35], [-6.2, -2.68, 25.63], [-6.31, -4.77, 26.78], [-8.22, -4.94, 6.93], [-8.23, -7.22, 7.6], [-8.23, -1.06, 7.6], [-2.06, -4.08, 7.63], [-2.06, -6.32, 8.34], [-8.23, -7.66, 9.86], [-2.06, -0.99, 10.46], [-8.23, -3.89, 10.54], [-2.06, -6.81, 10.7], [-8.23, -0.09, 11.32], [-2.06, -1.48, 12.8], [-2.06, -3.76, 13.48], [-8.23, -6.68, 13.55], [-8.23, -0.61, 13.62], [-8.23, -2.89, 14.3], [-2.06, -4.3, 15.79], [-2.06, -6.59, 16.47], [-2.06, -0.52, 16.54], [-8.23, -3.44, 16.61], [-8.23, -5.72, 17.29], [-2.06, -7.13, 18.78], [-8.23, -0.42, 19.46], [-2.06, -3.34, 19.53], [-8.23, -6.26, 19.6], [-8.23, -8.54, 20.28], [-8.23, -1.01, 21.74], [-8.19, -3.26, 22.45], [-2.05, -6.16, 22.54], [-2.05, -0.1, 22.6], [-2.06, -2.44, 23.3], [-8.17, -3.81, 24.81], [-8.19, -6.09, 25.49], [-0.01, -0.07, 25.33], [-1.99, -2.93, 25.55], [-1.99, -5.36, 25.99], [-7.31, -1.82, 40.94], [-8.21, -2.97, 41.16], [-7.9, -3.88, 39.93], [-6.42, -4.15, 39.91], [-6.1, -5.01, 38.58], [-8.22, -3.05, 38.6], [-7.9, -3.88, 37.33], [-6.42, -4.17, 37.33], [-7.39, -1.63, 36.05], [-8.22, -3.04, 36.05], [-7.9, -3.88, 34.77], [-6.42, -4.17, 34.77], [-6.1, -5.0, 33.49], [-8.22, -3.04, 33.49], [-7.9, -3.88, 32.21], [-6.42, -4.17, 32.21], [-6.1, -4.99, 30.88], [-8.22, -3.05, 30.93], [-7.87, -3.9, 29.58], [-6.41, -4.15, 29.58], [-6.06, -5.18, 28.11], [-8.23, -2.93, 28.33], [-8.34, -6.31, 40.94], [-9.23, -7.47, 41.16], [-8.93, -8.38, 39.93], [-7.45, -8.64, 39.91], [-5.07, -0.51, 38.58], [-9.24, -7.54, 38.6], [-8.93, -8.37, 37.33], [-7.45, -8.66, 37.33], [-8.42, -6.13, 36.05], [-9.25, -7.54, 36.05], [-8.93, -8.37, 34.77], [-7.45, -8.66, 34.77], [-5.08, -0.51, 33.49], [-9.25, -7.54, 33.49], [-8.93, -8.37, 32.21], [-7.45, -8.66, 32.21], [-5.08, -0.52, 30.94], [-9.24, -7.55, 30.94], [-8.92, -8.39, 29.61], [-7.44, -8.67, 29.63], [-4.99, -0.68, 28.56], [-9.24, -7.48, 28.39], [-1.4, -2.94, 40.94], [-2.29, -4.1, 41.16], [-1.99, -5.01, 39.93], [-8.73, -5.27, 39.91], [-8.42, -6.13, 38.58], [-2.3, -4.17, 38.6], [-1.99, -5.0, 37.33], [-8.73, -5.29, 37.33], [-1.48, -2.76, 36.05], [-2.31, -4.17, 36.05], [-1.99, -5.0, 34.77], [-8.73, -5.29, 34.77], [-8.42, -6.13, 33.49], [-2.31, -4.17, 33.49], [-1.99, -5.0, 32.21], [-8.73, -5.29, 32.21], [-8.4, -6.13, 30.95], [-2.3, -4.18, 30.93], [-1.97, -5.01, 29.62], [-8.72, -5.28, 29.62], [-8.34, -6.34, 28.62], [-2.28, -4.04, 28.4], [-2.43, -7.43, 40.94], [-3.32, -8.59, 41.16], [-0.96, -0.51, 39.93], [-7.7, -0.78, 39.91], [-7.39, -1.64, 38.58], [-3.33, -8.66, 38.6], [-0.96, -0.51, 37.33], [-7.7, -0.8, 37.33], [-2.51, -7.25, 36.05], [-3.33, -8.66, 36.05], [-0.96, -0.51, 34.77], [-7.7, -0.8, 34.77], [-7.39, -1.63, 33.49], [-3.33, -8.66, 33.49], [-0.96, -0.51, 32.21], [-7.7, -0.8, 32.21], [-7.38, -1.65, 30.95], [-3.33, -8.66, 30.94], [-0.96, -0.51, 29.63], [-7.7, -0.78, 29.64], [-7.33, -1.77, 28.57], [-3.33, -8.59, 28.4], [-3.71, -4.06, 40.94], [-4.61, -5.22, 41.16], [-4.3, -6.13, 39.93], [-2.82, -6.4, 39.91], [-2.5, -7.25, 38.58], [-4.62, -5.29, 38.6], [-4.3, -6.13, 37.33], [-2.82, -6.42, 37.33], [-3.79, -3.88, 36.05], [-4.62, -5.29, 36.05], [-4.3, -6.13, 34.77], [-2.82, -6.42, 34.77], [-2.51, -7.25, 33.49], [-4.62, -5.29, 33.49], [-4.3, -6.13, 32.21], [-2.82, -6.42, 32.21], [-2.49, -7.25, 30.95], [-4.62, -5.3, 30.92], [-4.3, -6.12, 29.6], [-2.81, -6.4, 29.64], [-2.44, -7.43, 28.62], [-4.53, -5.28, 28.34], [-4.74, -8.56, 40.94], [-3.58, -0.73, 41.16], [-3.27, -1.64, 39.93], [-1.79, -1.9, 39.91], [-1.48, -2.76, 38.58], [-3.59, -0.8, 38.6], [-3.28, -1.63, 37.33], [-1.79, -1.92, 37.33], [-4.82, -8.37, 36.05], [-3.59, -0.8, 36.05], [-3.28, -1.63, 34.77], [-1.79, -1.92, 34.77], [-1.48, -2.76, 33.49], [-3.59, -0.8, 33.49], [-3.28, -1.63, 32.21], [-1.79, -1.92, 32.21], [-1.47, -2.77, 30.96], [-3.6, -0.81, 30.95], [-3.28, -1.65, 29.64], [-1.79, -1.89, 29.67], [-1.4, -2.9, 28.66], [-3.56, -0.77, 28.41], [-6.03, -5.19, 40.94], [-6.92, -6.34, 41.16], [-6.61, -7.25, 39.93], [-5.13, -7.52, 39.91], [-4.82, -8.38, 38.58], [-6.93, -6.42, 38.6], [-6.62, -7.25, 37.33], [-5.13, -7.54, 37.33], [-6.1, -5.0, 36.05], [-6.93, -6.42, 36.05], [-6.62, -7.25, 34.77], [-5.13, -7.54, 34.77], [-4.82, -8.37, 33.49], [-6.93, -6.42, 33.49], [-6.62, -7.25, 32.21], [-5.13, -7.54, 32.21], [-4.82, -8.38, 30.95], [-6.93, -6.42, 30.92], [-6.62, -7.26, 29.59], [-5.14, -7.52, 29.63], [-4.75, -8.56, 28.6], [-6.95, -6.44, 28.35], [-5.0, -0.69, 40.94], [-5.89, -1.85, 41.16], [-5.59, -2.76, 39.93], [-4.11, -3.03, 39.91], [-3.79, -3.88, 38.58], [-5.9, -1.92, 38.6], [-5.59, -2.76, 37.33], [-4.1, -3.04, 37.33], [-5.08, -0.51, 36.05], [-5.9, -1.92, 36.05], [-5.59, -2.76, 34.77], [-4.1, -3.04, 34.77], [-3.79, -3.88, 33.49], [-5.9, -1.92, 33.49], [-5.59, -2.76, 32.21], [-4.1, -3.04, 32.21], [-3.79, -3.9, 30.95], [-5.91, -1.93, 30.93], [-5.61, -2.8, 29.6], [-4.12, -3.04, 29.63], [-3.71, -4.07, 28.6], [-5.9, -1.84, 28.32]], "largest_force_eV_per_A": 0.054}, "run_times": ["structure search with the learned potential PET-MAD and D3 (246 atoms): 764 s on 16 vCPUs (AMD EPYC).", "r²SCAN+rVV10 potentials and edges of a bulk crystal in our DFT code, 2 runs (2 to 5 atoms): 5 to 6 s each on 16 vCPUs (AMD EPYC).", "HSE06 band edges of a bulk crystal in our DFT code, 2 runs (2 to 5 atoms): 6 to 17 s each on 16 vCPUs (AMD EPYC, Intel Xeon).", "r²SCAN+rVV10 relaxation of a slab in our DFT code, 4 runs (70 to 246 atoms): 55 to 1,955 s each on 16 vCPUs (AMD EPYC, Intel Xeon).", "r²SCAN+rVV10 single point of a slab in our DFT code, 3 runs (70 to 246 atoms): 102 to 409 s each on 16 vCPUs (AMD EPYC, Intel Xeon)."]}